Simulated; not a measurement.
{"material": "amorphous Si₄₀Y₄₀La₂₀ oxynitride with 19% N", "family": "silicate, aluminate and oxynitride glasses", "design": {"Al": 0, "Mg": 0, "Sr": 0, "La": 20, "Y": 40, "Sc": 0, "Ta": 0, "Ti": 0, "nitrogen": 19}, "nominal_atomic_percent": {"Si": 15.67, "Y": 15.67, "La": 7.83, "O": 49.27, "N": 11.56}, "method": "One small cell of this glass, which a learned potential quenched from the melt. r²SCAN in the DFT code relaxed the atoms without spin, in a cell whose volume the potential had set, and HSE06 was run on the result. A gap lies between a cell's highest filled and lowest empty levels at Γ, so tail and defect states count. The formation energy is from the elements' crystals and O₂ and N₂ molecules, with no correction. The quench is many orders of magnitude faster than any real melt's, and the glass has no hydrogen or pores, so a deposited film may be denser or lighter. This composition may crystallise, unmix or lose nitrogen when it is really melted.", "check_against_measurements": "None of these values has been checked against measurements.", "atoms_in_the_cell": {"La": 6, "N": 10, "O": 38, "Si": 13, "Y": 12}, "shows_crystalline_order": false, "formation_energy_ev_per_atom": -3.054, "r2scan_gap_ev": 3.712, "hse06_gap_ev": 4.58, "relaxation": {"converged": true, "steps": 7, "energy_change_ev": -0.127, "largest_force_left_ev_per_angstrom": 0.05}, "structure_from_the_learned_potential": {"cubic_cell_side_angstrom": 10.33, "positions_angstrom": {"La": [[0.168, 2.65, 10.137], [6.911, 6.411, 0.021], [6.775, 0.414, 9.345], [9.313, 3.654, 5.672], [6.105, 1.568, 5.636], [1.521, 6.681, 5.273]], "N": [[1.079, 0.443, 7.286], [4.555, 9.752, 3.492], [6.783, 4.452, 1.883], [4.691, 4.557, 7.168], [6.274, 4.199, 9.519], [7.644, 7.444, 6.456], [4.619, 6.697, 0.544], [0.305, 9.178, 1.341], [1.512, 8.678, 9.211], [0.065, 0.197, 3.853]], "O": [[0.227, 5.366, 3.42], [9.069, 6.57, 8.768], [1.922, 6.473, 1.609], [3.029, 9.094, 0.992], [2.787, 3.424, 8.855], [4.953, 2.622, 0.897], [3.69, 1.584, 5.878], [0.363, 4.764, 0.725], [8.905, 1.214, 6.281], [4.999, 7.721, 6.977], [6.464, 10.102, 1.603], [1.886, 8.498, 3.605], [6.406, 7.733, 3.14], [10.266, 2.142, 2.084], [2.181, 4.618, 6.382], [1.936, 0.923, 0.06], [10.232, 2.869, 7.772], [4.413, 10.27, 9.332], [2.458, 1.332, 3.098], [7.275, 10.139, 4.023], [9.821, 5.875, 6.277], [5.249, 3.468, 4.117], [2.448, 4.065, 2.311], [9.198, 0.795, 8.943], [2.822, 5.947, 8.733], [3.685, 6.09, 4.361], [9.705, 8.092, 3.905], [8.735, 6.951, 1.213], [7.658, 2.581, 3.792], [7.631, 2.171, 0.587], [10.111, 8.321, 7.042], [6.538, 8.364, 8.937], [6.728, 9.916, 6.87], [2.324, 8.58, 6.554], [7.138, 3.562, 6.828], [7.292, 5.068, 4.452], [5.495, 2.05, 8.02], [0.903, 2.74, 4.537]], "Si": [[0.843, 1.633, 3.348], [0.429, 9.063, 3.028], [1.182, 5.092, 2.124], [6.468, 8.348, 7.287], [5.934, 3.664, 7.943], [6.141, 9.355, 3.084], [9.074, 6.957, 7.217], [6.688, 3.885, 3.451], [1.182, 9.125, 7.612], [9.941, 1.264, 7.558], [1.598, 9.64, 0.321], [3.092, 4.663, 7.747], [6.447, 3.329, 0.645]], "Y": [[8.398, 6.505, 3.201], [3.059, 3.499, 4.552], [3.788, 7.525, 2.493], [5.51, 5.995, 5.603], [0.206, 7.031, 0.069], [3.877, 7.982, 9.189], [3.682, 4.724, 0.364], [8.804, 9.523, 5.466], [8.346, 1.021, 2.389], [3.253, 1.37, 8.175], [2.804, 10.169, 4.869], [4.017, 0.678, 1.521]]}}, "structure_relaxed_by_dft": {"cubic_cell_side_angstrom": 10.33, "positions_angstrom": {"La": [[0.062, 2.633, 10.152], [6.934, 6.427, 0.003], [6.71, 0.428, 9.369], [9.307, 3.672, 5.689], [6.116, 1.583, 5.647], [1.504, 6.705, 5.267]], "N": [[1.055, 0.45, 7.269], [4.572, 9.733, 3.458], [6.792, 4.459, 1.884], [4.682, 4.571, 7.145], [6.23, 4.208, 9.529], [7.628, 7.462, 6.472], [4.632, 6.701, 0.54], [0.302, 9.187, 1.352], [1.493, 8.693, 9.205], [0.055, 0.195, 3.876]], "O": [[0.242, 5.326, 3.424], [9.081, 6.588, 8.765], [1.925, 6.455, 1.627], [3.002, 9.098, 0.979], [2.815, 3.436, 8.84], [5.065, 2.519, 0.892], [3.711, 1.571, 5.881], [0.417, 4.724, 0.73], [8.887, 1.236, 6.25], [4.991, 7.747, 6.926], [6.508, 10.093, 1.59], [1.891, 8.501, 3.609], [6.423, 7.731, 3.099], [10.284, 2.144, 2.126], [2.144, 4.634, 6.398], [1.876, 0.931, 0.041], [10.203, 2.867, 7.775], [4.38, 10.298, 9.358], [2.447, 1.3, 3.115], [7.294, 10.116, 4.014], [9.785, 5.879, 6.244], [5.249, 3.423, 4.098], [2.489, 4.067, 2.356], [9.138, 0.765, 8.887], [2.839, 5.955, 8.743], [3.674, 6.083, 4.373], [9.715, 8.082, 3.892], [8.79, 6.9, 1.225], [7.661, 2.574, 3.801], [7.736, 2.209, 0.579], [10.126, 8.31, 7.006], [6.45, 8.361, 8.936], [6.714, 9.932, 6.892], [2.328, 8.596, 6.562], [7.138, 3.598, 6.847], [7.27, 5.057, 4.449], [5.476, 2.062, 8.009], [0.926, 2.733, 4.576]], "Si": [[0.849, 1.633, 3.388], [0.435, 9.068, 3.034], [1.212, 5.065, 2.136], [6.444, 8.367, 7.289], [5.916, 3.678, 7.944], [6.161, 9.347, 3.059], [9.067, 6.961, 7.208], [6.683, 3.877, 3.446], [1.168, 9.136, 7.606], [9.917, 1.27, 7.541], [1.572, 9.648, 0.311], [3.08, 4.68, 7.742], [6.495, 3.33, 0.644]], "Y": [[8.42, 6.483, 3.206], [3.077, 3.525, 4.585], [3.776, 7.527, 2.475], [5.519, 6.006, 5.612], [0.238, 7.005, 0.08], [3.884, 8.007, 9.203], [3.714, 4.746, 0.35], [8.822, 9.521, 5.469], [8.371, 1.006, 2.408], [3.218, 1.375, 8.182], [2.836, 10.154, 4.872], [3.987, 0.682, 1.516]]}}, "run_times": ["a learned potential's quench at 7 K/ps in LAMMPS, 4 melts to a run, 4 runs (401 to 403 atoms): 4,401 to 4,454 s each on 4 vCPUs (AMD EPYC).", "a learned potential's quench of 6 small cells in LAMMPS (79 atoms): 160 s on 4 vCPUs (Intel Xeon).", "r²SCAN relaxation, 6 runs (79 to 82 atoms): 29 to 52 s each on 16 vCPUs (AMD EPYC).", "r²SCAN single point, 6 runs (79 to 82 atoms): 8 to 13 s each on 16 vCPUs (AMD EPYC, Intel Xeon).", "HSE06 single point, 6 runs (79 to 82 atoms): 15 to 26 s each on 16 vCPUs (AMD EPYC)."]}